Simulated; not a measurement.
{"formula": "Fr2PtSe2", "space_group": "Immm", "property": "Bader charges", "method": {"name": "r²SCAN+rVV10, with Bader's analysis of the density", "program": "our DFT code", "known_error": "In our tests on over 100 crystals, our DFT code's and VASP's mean charges of an element differed by 0.01 e in the median, and by about 0.3 e at most, in perchlorates, where our DFT code's match a calculation with all the electrons."}, "notes": ["A Bader charge is not an oxidation state: in a salt it's usually smaller, and in an alloy it also counts how the atoms share the space.", "Our own script averages the atoms' charges, and gives any maximum of the density on a bond between two like atoms of a non-metal or metalloid to those atoms.", "The values leave out spin–orbit coupling.", "The remaining notes are on the crystal's structure and ground state.", "Nearly all the compounds of Fr from which the hull is built are copies of like elements' compounds, so a missing competing phase is likelier than usual.", "The gap in r²SCAN+rVV10 is typically 20 to 30% too narrow, by our tests."], "structure": {"cell": {"a": 3.856, "b": 7.837, "c": 10.865}, "sites": [["Fr", "4i", 0, 0, 0.3047], ["Pt", "2b", 0, 0.5, 0.5], ["Se", "4g", 0, 0.2041, 0]], "relaxed_in": "r²SCAN+rVV10", "starting_structure": "a guess, made by putting other elements into another crystal's structure, with its cell estimated from like compounds, by learned potentials and a fit to DFT's volumes"}, "values": {"mean_charges_e": {"Fr": 0.77, "Pt": -0.15, "Se": -0.69}, "mean_basin_volumes_Å3": {"Fr": 38.9, "Pt": 25.3, "Se": 30.5}}, "ground_state": {"method": "r²SCAN+rVV10", "program": "our DFT code", "energy_above_hull_meV_per_atom": 0, "magnetic_order": "none"}, "run_times": {"this_property": ["Our DFT code, r²SCAN+rVV10 single point with Bader charges (5 atoms, 288 k-points): 31 s on 4 vCPUs (Intel Xeon)."]}}